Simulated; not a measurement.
{"series": "On fluorides and fluorinated surfaces, a metal atom takes 2 NH₃", "what_changes": "the surface", "about": "These values are gathered from the members' own records, and the series may have further members that aren't given here. A pair of members is compared in the methods that have both. The methods disagree on it if two put it in opposite orders, each by more than any stated margin, and it's otherwise too close to tell if one is within that margin. Signs are counted likewise. A percentage is null where the mean size is within the margin. Agreement between methods doesn't show that they're right.", "quantities": [{"quantity": "the energy to take up the last ligand, in eV", "methods_and_checks": ["A model of a step in thermal atomic layer etching. Materials and reagents are varied systematically, so this pair needn't be a known or workable etch. Each value is the energy of its equation's right side less the left, so a large positive one is a very unfavourable step. What isn't in square brackets is a gas. Each gas is the one written molecule, though some would condense or form dimers, as those of Al and Ga do strongly. Plane-wave PAW DFT, with no zero-point terms. Learned potentials proposed the structures, r²SCAN+rVV10 converged them, and any other method is a single point on those. RPBE has no dispersion term, so can put a state that dispersion binds, as it does a large adsorbed molecule, far too high. This sort of step hasn't been checked against measurements on surfaces. With two or more ligands on the atom, one search alone can miss a far lower form. "], "members": [{"member": "BaF₂(111)", "note": "[Ba with 1 NH₃] + NH₃ → [Ba with 2 NH₃].", "r²SCAN+rVV10": -0.42, "HSE06-D3(BJ)": -0.37, "rev-vdW-DF2": -0.32, "RPBE": 0.06, "ωB97M-V": -0.4}, {"member": "CaF₂(111)", "note": "One of its states wasn't found as a sound minimum, though it may have one."}, {"member": "CdF₂(111)", "note": "One of its states wasn't found as a sound minimum, though it may have one."}, {"member": "GaF₃(01-12) at its fivefold site", "note": "[Ga with 1 NH₃] + NH₃ → [Ga with 2 NH₃]. By a learned potential, the surface with 2 NH₃ on its Ga atom is metastable by about 1.9 eV.", "r²SCAN+rVV10": -0.37, "HSE06-D3(BJ)": -0.23, "rev-vdW-DF2": -0.31, "RPBE": 0.33}, {"member": "GaF₃(01-12) with one added GaF₃ unit", "note": "[Ga with 1 NH₃] + NH₃ → [Ga with 2 NH₃].", "r²SCAN+rVV10": -1.76, "HSE06-D3(BJ)": -1.57, "rev-vdW-DF2": -1.57, "RPBE": -0.99, "ωB97M-V": -1.7}, {"member": "HfF₄(100)", "note": "[Hf with 1 NH₃] + NH₃ → [Hf with 2 NH₃].", "r²SCAN+rVV10": -1.21, "HSE06-D3(BJ)": -1.06, "RPBE": -0.35, "ωB97M-V": -1.17}, {"member": "HfF₄(100) with one added HfF₄ unit", "note": "[Hf with 1 NH₃] + NH₃ → [Hf with 2 NH₃]. It starts from a rebuilt surface, 0.09 eV below the prepared one in r²SCAN+rVV10, in which the Hf atom has 6 F as neighbours. HSE06-D3(BJ), rev-vdW-DF2 and above all RPBE put the prepared surface below the rebuilt one, which shifts their values wherever only one side is rebuilt. With 1 NH₃, 1 of the surface's own F has gone to a new site, and that state's energy includes this, on which the methods can differ much. With 2 NH₃, 1 of the surface's own F has gone to a new site, and that state's energy includes this, on which the methods can differ much.", "r²SCAN+rVV10": -1.62, "HSE06-D3(BJ)": -1.51, "rev-vdW-DF2": -1.45, "RPBE": -0.9, "ωB97M-V": -1.63}, {"member": "LaF₃(0001)", "note": "[La with 1 NH₃] + NH₃ → [La with 2 NH₃]. By DFT, the surface with 2 NH₃ on its La atom is metastable by about 0.7 eV.", "r²SCAN+rVV10": -0.14, "HSE06-D3(BJ)": -0.11, "rev-vdW-DF2": -0.06, "RPBE": 0.48, "ωB97M-V": -0.16}, {"member": "LiF(100)", "note": "One of its states wasn't found as a sound minimum, though it may have one."}, {"member": "MgF₂(110)", "note": "[Mg with 1 NH₃] + NH₃ → [Mg with 2 NH₃]. By a learned potential, the surface with 2 NH₃ on its Mg atom is metastable by about 1.2 eV.", "r²SCAN+rVV10": -0.1, "HSE06-D3(BJ)": -0.03, "rev-vdW-DF2": -0.08, "RPBE": 0.21, "ωB97M-V": -0.1}, {"member": "NiF₂(110)", "note": "[Ni with 1 NH₃] + NH₃ → [Ni with 2 NH₃]. With 2 NH₃, a form with a ligand on a neighbouring atom may lie lower. HSE06-D3(BJ) and rev-vdW-DF2 are less sure here. Its own record lists a doubt.", "r²SCAN+rVV10": -0.13, "HSE06-D3(BJ)": -0.08, "rev-vdW-DF2": -0.2, "RPBE": 0.01, "ωB97M-V": -0.15}, {"member": "ScF₃(100) at its fivefold site", "note": "[Sc with 1 NH₃] + NH₃ → [Sc with 2 NH₃]. By a learned potential, the surface with 2 NH₃ on its Sc atom is metastable by about 1.0 eV. Its own record lists a doubt.", "r²SCAN+rVV10": -0.63, "HSE06-D3(BJ)": -0.48, "rev-vdW-DF2": -0.42, "RPBE": 0.2, "ωB97M-V": -0.56}, {"member": "ScF₃(100) at its sixfold site", "note": "[Sc with 1 NH₃] + NH₃ → [Sc with 2 NH₃]. With 1 NH₃, 1 of the surface's own F has gone to a new site, and that state's energy includes this, on which the methods can differ much. With 2 NH₃, 1 of the surface's own F has gone to a new site, and that state's energy includes this, on which the methods can differ much. By a learned potential, the surface with 2 NH₃ on its Sc atom is metastable by about 1.2 eV. Its own record lists a doubt.", "r²SCAN+rVV10": -0.67, "HSE06-D3(BJ)": -0.32, "rev-vdW-DF2": -0.38, "RPBE": 0.56, "ωB97M-V": -0.57}, {"member": "SnF₄(001)", "note": "[Sn with 1 NH₃] + NH₃ → [Sn with 2 NH₃]. With 2 NH₃, 1 NH₃ lies under the surface, and no way there was calculated. So that state's energy isn't that of binding on top.", "r²SCAN+rVV10": -1.03, "HSE06-D3(BJ)": -1.11, "rev-vdW-DF2": -1.07, "RPBE": -0.69, "ωB97M-V": -0.98}, {"member": "SrF₂(111)", "note": "One of its states wasn't found as a sound minimum, though it may have one."}, {"member": "YF₃(010)", "note": "[Y with 1 NH₃] + NH₃ → [Y with 2 NH₃]. In r²SCAN+rVV10 the last NH₃'s uptake costs energy. Only forms that hold it on this Y atom were counted, so that state may be a forced one, whose energy includes the cost of opening the site, or a lower form was missed. The bonds that tie the atom to the surface fall from 8 to 5. By a learned potential, the surface with 2 NH₃ on its Y atom is metastable by about 1.7 eV.", "r²SCAN+rVV10": 0.62, "HSE06-D3(BJ)": 0.59, "rev-vdW-DF2": 0.57, "RPBE": 0.67, "ωB97M-V": 0.67}, {"member": "ZnF₂(110)", "note": "[Zn with 1 NH₃] + NH₃ → [Zn with 2 NH₃]. By a learned potential, the surface with 2 NH₃ on its Zn atom is metastable by about 1.0 eV.", "r²SCAN+rVV10": -0.28, "rev-vdW-DF2": -0.38, "RPBE": -0.26}, {"member": "amorphous AlF₃", "note": "[Al with 1 NH₃] + NH₃ → [Al with 2 NH₃]. With 1 NH₃, 1 of the surface's own F has gone to a new site, and that state's energy includes this, on which the methods can differ much. With 2 NH₃, 1 of the surface's own F has gone to a new site, and that state's energy includes this, on which the methods can differ much. By a learned potential, the surface with 1 NH₃ on its Al atom is metastable by about 0.6 eV. Its own record lists a doubt.", "r²SCAN+rVV10": -1.08, "HSE06-D3(BJ)": -1.01, "rev-vdW-DF2": -0.92, "RPBE": -0.43, "ωB97M-V": -1.0}, {"member": "amorphous AlOF", "note": "[Al with 1 NH₃] + NH₃ → [Al with 2 NH₃]. It starts from a rebuilt surface, 0.21 eV below the prepared one in r²SCAN+rVV10, in which the Al atom has 4 F and 2 O as neighbours. An O and an F have also traded sites about 5 Å from that atom, which gives 0.05 eV of that gain. With 1 NH₃, 1 of the surface's own O has changed site. That state's energy includes this, on which the methods can differ much. With 2 NH₃, 1 of the surface's own O has changed site. That state's energy includes this, on which the methods can differ much. By a learned potential, the surface with 1 NH₃ on its Al atom is metastable by about 0.4 eV. Its own record lists a doubt.", "r²SCAN+rVV10": -0.79, "HSE06-D3(BJ)": -0.77, "rev-vdW-DF2": -0.62, "RPBE": 0.06, "ωB97M-V": -0.73}, {"member": "amorphous Al₂O₃ with 7.2 F per nm²", "note": "[Al with 1 NH₃] + NH₃ → [Al with 2 NH₃]. With 1 NH₃, 1 of the surface's own F has gone to a new site, and that state's energy includes this, on which the methods can differ much. With 2 NH₃, 1 of the surface's own F has gone to a new site, and that state's energy includes this, on which the methods can differ much. By a learned potential, the surface with 2 NH₃ on its Al atom is metastable by about 0.2 eV. The whole face can rebuild to a lower form. Its own record lists a doubt.", "r²SCAN+rVV10": -0.92, "HSE06-D3(BJ)": -0.85, "rev-vdW-DF2": -0.9, "ωB97M-V": -0.86}, {"member": "amorphous GaF₃", "note": "[Ga with 1 NH₃] + NH₃ → [Ga with 2 NH₃]. Its own record lists a doubt.", "r²SCAN+rVV10": -1.91, "HSE06-D3(BJ)": -1.63, "rev-vdW-DF2": -1.68, "RPBE": -0.9, "ωB97M-V": -1.82}, {"member": "amorphous HfF₄", "note": "[Hf with 1 NH₃] + NH₃ → [Hf with 2 NH₃]. Its own record lists a doubt.", "r²SCAN+rVV10": -1.17, "HSE06-D3(BJ)": -1.08, "rev-vdW-DF2": -1.01, "RPBE": -0.41, "ωB97M-V": -1.12}, {"member": "amorphous HfOF₂", "note": "[Hf with 1 NH₃] + NH₃ → [Hf with 2 NH₃]. It starts from a rebuilt surface, 0.24 eV below the prepared one in r²SCAN+rVV10, in which the Hf atom has moved 2.1 Å and has 6 F and 1 O as neighbours. With 1 NH₃, 1 of the surface's own F has gone to a new site, and that state's energy includes this, on which the methods can differ much. With 2 NH₃, 1 of the surface's own F has gone to a new site, and that state's energy includes this, on which the methods can differ much. By a learned potential, the surface with 2 NH₃ on its Hf atom is metastable by about 0.5 eV. Its own record lists a doubt.", "r²SCAN+rVV10": -1.31, "HSE06-D3(BJ)": -1.21, "rev-vdW-DF2": -1.16, "ωB97M-V": -1.29}, {"member": "amorphous HfO₂ with 6.7 F per nm²", "note": "[Hf with 1 NH₃] + NH₃ → [Hf with 2 NH₃]. It starts from a rebuilt surface, 0.21 eV below the prepared one in r²SCAN+rVV10, in which the Hf atom has 5 F and 1 O as neighbours. An O and an F beside that atom have traded sites. With 1 NH₃, 1 of the surface's own O has changed site. That state's energy includes this, on which the methods can differ much. With 2 NH₃, 1 of the surface's own O has changed site. That state's energy includes this, on which the methods can differ much. By a learned potential, the surface with 2 NH₃ on its Hf atom is metastable by about 0.6 eV. The whole face can rebuild to a lower form. Its own record lists a doubt.", "r²SCAN+rVV10": -0.67, "HSE06-D3(BJ)": -0.77, "rev-vdW-DF2": -0.75, "RPBE": -0.91, "ωB97M-V": -0.64}, {"member": "amorphous ZrF₄", "note": "[Zr with 1 NH₃] + NH₃ → [Zr with 2 NH₃]. Its own record lists a doubt.", "r²SCAN+rVV10": -1.39, "HSE06-D3(BJ)": -1.29, "rev-vdW-DF2": -1.22, "RPBE": -0.63, "ωB97M-V": -1.38}, {"member": "fluorinated anatase TiO₂(101), with 10.3 F per nm²", "note": "[Ti with 1 NH₃] + NH₃ → [Ti with 2 NH₃].", "r²SCAN+rVV10": -0.77, "HSE06-D3(BJ)": -0.67, "rev-vdW-DF2": -0.69, "RPBE": -0.31}, {"member": "fluorinated bixbyite In₂O₃(111), with 3.4 F per nm²", "note": "[In with 1 NH₃] + NH₃ → [In with 2 NH₃]. With 2 NH₃, the In atom has moved 6.4 Å from its site, and is already partly removed. In r²SCAN+rVV10 the last NH₃'s uptake costs energy. Only forms that hold it on this In atom were counted, so that state may be a forced one, whose energy includes the cost of opening the site, or a lower form was missed. The bonds that tie the atom to the surface fall from 6 to 3. By a learned potential, the surface with 2 NH₃ on its In atom is metastable by about 2.1 eV.", "r²SCAN+rVV10": 1.21, "HSE06-D3(BJ)": 0.95, "rev-vdW-DF2": 0.87, "RPBE": 0.45, "ωB97M-V": 1.4}, {"member": "fluorinated monoclinic HfO₂(-111), with 18.3 F per nm²", "note": "[Hf with 1 NH₃] + NH₃ → [Hf with 2 NH₃]. It starts from a rebuilt surface, 1.19 eV below the prepared one in r²SCAN+rVV10, in which the Hf atom has already come out onto the surface, 6.3 Å from its site, and has 6 F as neighbours. An O and an F have also traded sites 8 Å from that atom, which gives 0.2 eV of that gain. With 1 NH₃, 1 of the surface's own O has changed site. That state's energy includes this, on which the methods can differ much. With 2 NH₃, 1 of the surface's own O has changed site. That state's energy includes this, on which the methods can differ much. With 2 NH₃, the Hf atom has moved 2.0 Å from its place in the rebuilt surface. The whole face can rebuild to a lower form. Its own record lists a doubt.", "r²SCAN+rVV10": -1.26, "HSE06-D3(BJ)": -1.17, "rev-vdW-DF2": -1.07, "ωB97M-V": -1.2}, {"member": "fluorinated monoclinic ZrO₂(-111), with 18.0 F per nm²", "note": "[Zr with 1 NH₃] + NH₃ → [Zr with 2 NH₃]. It starts from a rebuilt surface, 0.85 eV below the prepared one in r²SCAN+rVV10, in which the Zr atom has already come out onto the surface, 6.4 Å from its site, and has 6 F as neighbours. An O and an F have also traded sites 8 Å from that atom, which gives 0.2 eV of that gain. With 1 NH₃, 1 of the surface's own O has changed site. That state's energy includes this, on which the methods can differ much. With 2 NH₃, 1 of the surface's own O has changed site. That state's energy includes this, on which the methods can differ much. With 2 NH₃, the Zr atom has moved 2.1 Å from its place in the rebuilt surface. The whole face can rebuild to a lower form. Its own record lists a doubt.", "r²SCAN+rVV10": -1.24, "HSE06-D3(BJ)": -1.18, "rev-vdW-DF2": -1.08, "ωB97M-V": -1.18}, {"member": "fluorinated rutile SnO₂(110), with 9.3 F per nm²", "note": "[Sn with 1 NH₃] + NH₃ → [Sn with 2 NH₃]. With 1 NH₃, 1 of the surface's own F has gone to a new site, and that state's energy includes this, on which the methods can differ much. With 2 NH₃, 1 of the surface's own F has gone to a new site, and that state's energy includes this, on which the methods can differ much. In r²SCAN+rVV10 the last NH₃'s uptake costs energy. Only forms that hold it on this Sn atom were counted, so that state may be a forced one, whose energy includes the cost of opening the site, or a lower form was missed. By a learned potential, the surface with 2 NH₃ on its Sn atom is metastable by about 1.6 eV. Its own record lists a doubt.", "r²SCAN+rVV10": 0.46, "HSE06-D3(BJ)": 0.57, "rev-vdW-DF2": 0.46, "RPBE": 0.99, "ωB97M-V": 0.52}, {"member": "fluorinated wurtzite ZnO(10-10), with 11.9 F per nm²", "note": "[Zn with 1 NH₃] + NH₃ → [Zn with 2 NH₃]. With 1 NH₃, 1 of the surface's own O has changed site. That state's energy includes this, on which the methods can differ much. With 2 NH₃, 1 of the surface's own O has changed site. That state's energy includes this, on which the methods can differ much. With 2 NH₃, the Zn atom has moved 4.2 Å from its site, and is already partly removed. The whole face can rebuild to a lower form.", "r²SCAN+rVV10": -1.29, "rev-vdW-DF2": -0.85, "RPBE": 0.21, "ωB97M-V": -1.12}, {"member": "fluorinated α-Al₂O₃(0001), with 10.2 F per nm²", "note": "[Al with 1 NH₃] + NH₃ → [Al with 2 NH₃]. It starts from a rebuilt surface, 0.97 eV below the prepared one in r²SCAN+rVV10, in which the Al atom has moved 5.5 Å and has 3 F and 3 O as neighbours. With 1 NH₃, 1 of the surface's own F has gone to a new site, and that state's energy includes this, on which the methods can differ much. With 2 NH₃, 2 of the surface's own F have gone to new sites, and that state's energy includes this, on which the methods can differ much. By a learned potential, the surface with 2 NH₃ on its Al atom is metastable by about 0.7 eV. Its own record lists a doubt.", "r²SCAN+rVV10": -1.04, "rev-vdW-DF2": -0.96, "RPBE": -0.45, "ωB97M-V": -1.0}, {"member": "fluorinated α-Al₂O₃(0001), with 15.3 F per nm²", "note": "One of its states wasn't found as a sound minimum, though it may have one."}, {"member": "fluorinated β-Ga₂O₃(010), with 11.6 F per nm²", "note": "[Ga with 1 NH₃] + NH₃ → [Ga with 2 NH₃]. With 2 NH₃, 1 of the surface's own F has gone to a new site, and that state's energy includes this, on which the methods can differ much. By a learned potential, the surface with 2 NH₃ on its Ga atom is metastable by about 1.2 eV. The whole face can rebuild to a lower form.", "r²SCAN+rVV10": -0.37, "HSE06-D3(BJ)": -0.33, "rev-vdW-DF2": -0.23, "RPBE": 0.34, "ωB97M-V": -0.24}, {"member": "α-AlF₃(01-12) at its fivefold site", "note": "[Al with 1 NH₃] + NH₃ → [Al with 2 NH₃]. In r²SCAN+rVV10 the last NH₃'s uptake costs energy. Only forms that hold it on this Al atom were counted, so that state may be a forced one, whose energy includes the cost of opening the site, or a lower form was missed. The bonds that tie the atom to the surface fall from 5 to 4. By a learned potential, the surface with 2 NH₃ on its Al atom is metastable by about 2.5 eV.", "r²SCAN+rVV10": 0.32, "HSE06-D3(BJ)": 0.43, "rev-vdW-DF2": 0.38, "RPBE": 0.98, "ωB97M-V": 0.36}, {"member": "α-AlF₃(01-12) at its sixfold site", "note": "[Al with 1 NH₃] + NH₃ → [Al with 2 NH₃]. With 1 NH₃, 1 of the surface's own F has gone to a new site, and that state's energy includes this, on which the methods can differ much. With 2 NH₃, the Al atom has moved 2.7 Å from its site, and is already partly removed. By a learned potential, the surface with 2 NH₃ on its Al atom is metastable by about 2.8 eV.", "r²SCAN+rVV10": -0.33, "HSE06-D3(BJ)": -0.36, "rev-vdW-DF2": -0.39, "RPBE": -0.43, "ωB97M-V": -0.31}, {"member": "α-AlF₃(01-12) with one added AlF₃ unit", "note": "[Al with 1 NH₃] + NH₃ → [Al with 2 NH₃]. With 2 NH₃, the Al atom has moved 2.5 Å from its site. By a learned potential, the surface with 2 NH₃ on its Al atom is metastable by about 0.8 eV.", "r²SCAN+rVV10": -1.45, "HSE06-D3(BJ)": -1.31, "rev-vdW-DF2": -1.29, "RPBE": -0.79, "ωB97M-V": -1.41}, {"member": "α-AlF₃(11-20)", "note": "[Al with 1 NH₃] + NH₃ → [Al with 2 NH₃]. By a learned potential, the surface with 2 NH₃ on its Al atom is metastable by about 0.6 eV.", "r²SCAN+rVV10": -1.45, "HSE06-D3(BJ)": -1.37, "rev-vdW-DF2": -1.3, "RPBE": -0.75, "ωB97M-V": -1.36}, {"member": "β-PbF₂(111)", "note": "[Pb with 1 NH₃] + NH₃ → [Pb with 2 NH₃]. The whole face can rebuild to a lower form. Its own record lists a doubt.", "r²SCAN+rVV10": -0.35, "HSE06-D3(BJ)": -0.33, "rev-vdW-DF2": -0.26, "RPBE": 0.09, "ωB97M-V": -0.31}, {"member": "β-ZrF₄(-111)", "note": "[Zr with 1 NH₃] + NH₃ → [Zr with 2 NH₃].", "r²SCAN+rVV10": -1.01, "HSE06-D3(BJ)": -0.91, "rev-vdW-DF2": -0.85, "RPBE": -0.26, "ωB97M-V": -0.97}, {"member": "β-ZrF₄(100)", "note": "[Zr with 1 NH₃] + NH₃ → [Zr with 2 NH₃].", "r²SCAN+rVV10": -1.19, "HSE06-D3(BJ)": -1.04, "rev-vdW-DF2": -1.01, "RPBE": -0.32, "ωB97M-V": -1.13}, {"member": "β-ZrF₄(100) with one added ZrF₄ unit", "note": "[Zr with 1 NH₃] + NH₃ → [Zr with 2 NH₃]. It starts from a rebuilt surface, 0.06 eV below the prepared one in r²SCAN+rVV10, in which the Zr atom has 6 F as neighbours. HSE06-D3(BJ), rev-vdW-DF2 and above all RPBE put the prepared surface below the rebuilt one, which shifts their values wherever only one side is rebuilt. With 1 NH₃, 1 of the surface's own F has gone to a new site, and that state's energy includes this, on which the methods can differ much. With 2 NH₃, 1 of the surface's own F has gone to a new site, and that state's energy includes this, on which the methods can differ much.", "r²SCAN+rVV10": -1.53, "HSE06-D3(BJ)": -1.42, "rev-vdW-DF2": -1.37, "RPBE": -0.81, "ωB97M-V": -1.53}]}, {"quantity": "the energy for the atom to leave with its ligands, in eV", "methods_and_checks": ["A model of a step in thermal atomic layer etching. Materials and reagents are varied systematically, so this pair needn't be a known or workable etch. Each value is the energy of its equation's right side less the left, so a large positive one is a very unfavourable step. What isn't in square brackets is a gas. Each gas is the one written molecule, though some would condense or form dimers, as those of Al and Ga do strongly. Plane-wave PAW DFT, with no zero-point terms. Learned potentials proposed the structures, r²SCAN+rVV10 converged them, and any other method is a single point on those. RPBE has no dispersion term, so can put a state that dispersion binds, as it does a large adsorbed molecule, far too high. This sort of step hasn't been checked against measurements on surfaces. With two or more ligands on the atom, one search alone can miss a far lower form. "], "members": [{"member": "BaF₂(111)", "note": "[Ba with 2 NH₃] → [vacancy] + BaF₂(NH₃)₂.", "r²SCAN+rVV10": 5.51, "HSE06-D3(BJ)": 5.4, "rev-vdW-DF2": 4.99, "RPBE": 3.51, "ωB97M-V": 5.68}, {"member": "CaF₂(111)", "note": "One of its states wasn't found as a sound minimum, though it may have one."}, {"member": "CdF₂(111)", "note": "One of its states wasn't found as a sound minimum, though it may have one."}, {"member": "GaF₃(01-12) at its fivefold site", "note": "[Ga with 2 NH₃] → [vacancy] + GaF₃(NH₃)₂. By a learned potential, the surface with 2 NH₃ on its Ga atom is metastable by about 1.9 eV. In r²SCAN+rVV10 the vacancy can heal by 1.1 eV.", "r²SCAN+rVV10": 4.92, "HSE06-D3(BJ)": 4.3, "rev-vdW-DF2": 3.92, "RPBE": 1.69, "ωB97M-V": 4.68}, {"member": "GaF₃(01-12) with one added GaF₃ unit", "note": "[Ga with 2 NH₃] → [vacancy] + GaF₃(NH₃)₂.", "r²SCAN+rVV10": 3.81, "HSE06-D3(BJ)": 3.35, "rev-vdW-DF2": 3.16, "RPBE": 1.6, "ωB97M-V": 3.63}, {"member": "HfF₄(100)", "note": "[Hf with 2 NH₃] → [vacancy] + HfF₄(NH₃)₂.", "r²SCAN+rVV10": 4.54, "HSE06-D3(BJ)": 4.03, "rev-vdW-DF2": 3.46, "RPBE": 0.81, "ωB97M-V": 4.55}, {"member": "HfF₄(100) with one added HfF₄ unit", "note": "[Hf with 2 NH₃] → [vacancy] + HfF₄(NH₃)₂. It starts from a rebuilt surface, 0.09 eV below the prepared one in r²SCAN+rVV10, in which the Hf atom has 6 F as neighbours. HSE06-D3(BJ), rev-vdW-DF2 and above all RPBE put the prepared surface below the rebuilt one, which shifts their values wherever only one side is rebuilt. With 2 NH₃, 1 of the surface's own F has gone to a new site, and that state's energy includes this, on which the methods can differ much.", "r²SCAN+rVV10": 3.44, "HSE06-D3(BJ)": 2.92, "rev-vdW-DF2": 2.53, "RPBE": 0.26, "ωB97M-V": 3.44}, {"member": "LaF₃(0001)", "note": "[La with 2 NH₃] → [vacancy] + LaF₃(NH₃)₂. By DFT, the surface with 2 NH₃ on its La atom is metastable by about 0.7 eV.", "r²SCAN+rVV10": 5.62, "HSE06-D3(BJ)": 5.12, "rev-vdW-DF2": 4.56, "RPBE": 1.68, "ωB97M-V": 5.77}, {"member": "LiF(100)", "note": "One of its states wasn't found as a sound minimum, though it may have one."}, {"member": "MgF₂(110)", "note": "[Mg with 2 NH₃] → [vacancy] + MgF₂(NH₃)₂. By a learned potential, the surface with 2 NH₃ on its Mg atom is metastable by about 1.2 eV. In r²SCAN+rVV10 the vacancy can heal by 1.0 eV.", "r²SCAN+rVV10": 5.41, "HSE06-D3(BJ)": 5.11, "rev-vdW-DF2": 4.7, "RPBE": 3.26, "ωB97M-V": 5.21}, {"member": "NiF₂(110)", "note": "[Ni with 2 NH₃] → [vacancy] + NiF₂(NH₃)₂. With 2 NH₃, a form with a ligand on a neighbouring atom may lie lower. In r²SCAN+rVV10 another spin of NiF₂(NH₃)₂ lies within 0.3 eV, which the other methods didn't calculate and may prefer. The Ni ion's spin changes, on which methods differ much. In r²SCAN+rVV10 the vacancy can heal by 0.9 eV. HSE06-D3(BJ) and rev-vdW-DF2 are less sure here. Its own record lists a doubt.", "r²SCAN+rVV10": 4.98, "HSE06-D3(BJ)": 4.62, "rev-vdW-DF2": 3.32, "RPBE": 1.96, "ωB97M-V": 5.09}, {"member": "ScF₃(100) at its fivefold site", "note": "[Sc with 2 NH₃] → [vacancy] + ScF₃(NH₃)₂. By a learned potential, the surface with 2 NH₃ on its Sc atom is metastable by about 1.0 eV. In r²SCAN+rVV10 the vacancy can heal by 0.5 eV. Its own record lists a doubt.", "r²SCAN+rVV10": 4.89, "HSE06-D3(BJ)": 5.28, "rev-vdW-DF2": 4.48, "RPBE": 3.61, "ωB97M-V": 4.93}, {"member": "ScF₃(100) at its sixfold site", "note": "[Sc with 2 NH₃] → [vacancy] + ScF₃(NH₃)₂. With 2 NH₃, 1 of the surface's own F has gone to a new site, and that state's energy includes this, on which the methods can differ much. By a learned potential, the surface with 2 NH₃ on its Sc atom is metastable by about 1.2 eV. Its own record lists a doubt.", "r²SCAN+rVV10": 3.98, "HSE06-D3(BJ)": 4.16, "rev-vdW-DF2": 3.53, "RPBE": 2.46, "ωB97M-V": 3.93}, {"member": "SnF₄(001)", "note": "[Sn with 2 NH₃] → [vacancy] + SnF₄(NH₃)₂. With 2 NH₃, 1 NH₃ lies under the surface, and no way there was calculated. So that state's energy isn't that of binding on top.", "r²SCAN+rVV10": 4.5, "HSE06-D3(BJ)": 4.09, "rev-vdW-DF2": 3.73, "RPBE": 1.82, "ωB97M-V": 4.3}, {"member": "SrF₂(111)", "note": "One of its states wasn't found as a sound minimum, though it may have one."}, {"member": "YF₃(010)", "note": "[Y with 2 NH₃] → [vacancy] + YF₃(NH₃)₂. In r²SCAN+rVV10 the last NH₃'s uptake costs energy. Only forms that hold it on this Y atom were counted, so that state may be a forced one, whose energy includes the cost of opening the site, or a lower form was missed. The bonds that tie the atom to the surface fall from 8 to 5. By a learned potential, the surface with 2 NH₃ on its Y atom is metastable by about 1.7 eV.", "r²SCAN+rVV10": 4.67, "HSE06-D3(BJ)": 4.12, "rev-vdW-DF2": 3.78, "RPBE": 1.51, "ωB97M-V": 4.7}, {"member": "ZnF₂(110)", "note": "[Zn with 2 NH₃] → [vacancy] + ZnF₂(NH₃)₂. By a learned potential, the surface with 2 NH₃ on its Zn atom is metastable by about 1.0 eV. In r²SCAN+rVV10 the vacancy can heal by 0.7 eV.", "r²SCAN+rVV10": 4.12, "HSE06-D3(BJ)": 3.67, "rev-vdW-DF2": 3.41, "RPBE": 1.88, "ωB97M-V": 3.96}, {"member": "amorphous AlF₃", "note": "[Al with 2 NH₃] → [vacancy] + AlF₃(NH₃)₂. With 2 NH₃, 1 of the surface's own F has gone to a new site, and that state's energy includes this, on which the methods can differ much. Its own record lists a doubt.", "r²SCAN+rVV10": 4.02, "HSE06-D3(BJ)": 3.63, "rev-vdW-DF2": 3.41, "RPBE": 1.86, "ωB97M-V": 3.84}, {"member": "amorphous AlOF", "note": "[Al with 2 NH₃] → [vacancy] + AlF₃(NH₃)₂. It starts from a rebuilt surface, 0.21 eV below the prepared one in r²SCAN+rVV10, in which the Al atom has 4 F and 2 O as neighbours. An O and an F have also traded sites about 5 Å from that atom, which gives 0.05 eV of that gain. With 2 NH₃, 1 of the surface's own O has changed site. That state's energy includes this, on which the methods can differ much. Around the vacancy, 1 of the surface's own O has changed site. That state's energy includes this, on which the methods can differ much. By a learned potential, the surface with 2 NH₃ on its Al atom is metastable by about 0.3 eV. In r²SCAN+rVV10 the vacancy can heal by 0.8 eV. Its own record lists a doubt.", "r²SCAN+rVV10": 4.87, "HSE06-D3(BJ)": 4.6, "rev-vdW-DF2": 3.94, "RPBE": 1.56, "ωB97M-V": 4.69}, {"member": "amorphous Al₂O₃ with 7.2 F per nm²", "note": "[Al with 2 NH₃] → [vacancy] + AlF₃(NH₃)₂. With 2 NH₃, 1 of the surface's own F has gone to a new site, and that state's energy includes this, on which the methods can differ much. By a learned potential, the surface with 2 NH₃ on its Al atom is metastable by about 0.2 eV. The whole face can rebuild to a lower form. Its own record lists a doubt.", "r²SCAN+rVV10": 3.04, "HSE06-D3(BJ)": 2.96, "rev-vdW-DF2": 2.6, "RPBE": 1.34, "ωB97M-V": 2.92}, {"member": "amorphous GaF₃", "note": "[Ga with 2 NH₃] → [vacancy] + GaF₃(NH₃)₂. In r²SCAN+rVV10 the vacancy can heal by 0.1 eV. Its own record lists a doubt.", "r²SCAN+rVV10": 3.96, "HSE06-D3(BJ)": 3.39, "rev-vdW-DF2": 3.2, "RPBE": 1.4, "ωB97M-V": 3.78}, {"member": "amorphous HfF₄", "note": "[Hf with 2 NH₃] → [vacancy] + HfF₄(NH₃)₂. Its own record lists a doubt.", "r²SCAN+rVV10": 3.87, "HSE06-D3(BJ)": 3.56, "rev-vdW-DF2": 3.0, "ωB97M-V": 3.87}, {"member": "amorphous HfOF₂", "note": "[Hf with 2 NH₃] → [vacancy] + HfF₄(NH₃)₂. It starts from a rebuilt surface, 0.24 eV below the prepared one in r²SCAN+rVV10, in which the Hf atom has moved 2.1 Å and has 6 F and 1 O as neighbours. With 2 NH₃, 1 of the surface's own F has gone to a new site, and that state's energy includes this, on which the methods can differ much. By a learned potential, the surface with 2 NH₃ on its Hf atom is metastable by about 0.5 eV. Its own record lists a doubt.", "r²SCAN+rVV10": 3.84, "HSE06-D3(BJ)": 3.35, "rev-vdW-DF2": 2.98, "RPBE": 0.77, "ωB97M-V": 3.9}, {"member": "amorphous HfO₂ with 6.7 F per nm²", "note": "[Hf with 2 NH₃] → [vacancy] + HfF₄(NH₃)₂. It starts from a rebuilt surface, 0.21 eV below the prepared one in r²SCAN+rVV10, in which the Hf atom has 5 F and 1 O as neighbours. An O and an F beside that atom have traded sites. With 2 NH₃, 1 of the surface's own O has changed site. That state's energy includes this, on which the methods can differ much. Around the vacancy, 1 of the surface's own O has changed site. That state's energy includes this, on which the methods can differ much. By a learned potential, the surface with 2 NH₃ on its Hf atom is metastable by about 0.6 eV. The whole face can rebuild to a lower form. Its own record lists a doubt.", "r²SCAN+rVV10": 4.45, "HSE06-D3(BJ)": 4.29, "rev-vdW-DF2": 3.61, "RPBE": 1.55, "ωB97M-V": 4.57}, {"member": "amorphous ZrF₄", "note": "[Zr with 2 NH₃] → [vacancy] + ZrF₄(NH₃)₂. Its own record lists a doubt.", "r²SCAN+rVV10": 3.95, "HSE06-D3(BJ)": 3.8, "rev-vdW-DF2": 3.26, "ωB97M-V": 3.9}, {"member": "fluorinated anatase TiO₂(101), with 10.3 F per nm²", "note": "[Ti with 2 NH₃] → [vacancy] + TiF₄(NH₃)₂. Around the vacancy, 1 of the surface's own O has changed site. That state's energy includes this, on which the methods can differ much.", "r²SCAN+rVV10": 3.47, "HSE06-D3(BJ)": 3.43, "rev-vdW-DF2": 2.82, "RPBE": 0.78, "ωB97M-V": 3.39}, {"member": "fluorinated bixbyite In₂O₃(111), with 3.4 F per nm²", "note": "[In with 2 NH₃] → [vacancy] + InF₃(NH₃)₂. With 2 NH₃, the In atom has moved 6.4 Å from its site, and is already partly removed. In r²SCAN+rVV10 the last NH₃'s uptake costs energy. Only forms that hold it on this In atom were counted, so that state may be a forced one, whose energy includes the cost of opening the site, or a lower form was missed. The bonds that tie the atom to the surface fall from 6 to 3. By a learned potential, the surface with 2 NH₃ on its In atom is metastable by about 2.1 eV.", "r²SCAN+rVV10": 3.54, "HSE06-D3(BJ)": 3.41, "rev-vdW-DF2": 2.93, "ωB97M-V": 3.47}, {"member": "fluorinated monoclinic HfO₂(-111), with 18.3 F per nm²", "note": "[Hf with 2 NH₃] → [vacancy] + HfF₄(NH₃)₂. It starts from a rebuilt surface, 1.19 eV below the prepared one in r²SCAN+rVV10, in which the Hf atom has already come out onto the surface, 6.3 Å from its site, and has 6 F as neighbours. An O and an F have also traded sites 8 Å from that atom, which gives 0.2 eV of that gain. With 2 NH₃, 1 of the surface's own O has changed site. That state's energy includes this, on which the methods can differ much. With 2 NH₃, the Hf atom has moved 2.0 Å from its place in the rebuilt surface. The whole face can rebuild to a lower form. Its own record lists a doubt.", "r²SCAN+rVV10": 3.7, "HSE06-D3(BJ)": 3.44, "rev-vdW-DF2": 2.86, "RPBE": 0.6, "ωB97M-V": 3.74}, {"member": "fluorinated monoclinic ZrO₂(-111), with 18.0 F per nm²", "note": "[Zr with 2 NH₃] → [vacancy] + ZrF₄(NH₃)₂. It starts from a rebuilt surface, 0.85 eV below the prepared one in r²SCAN+rVV10, in which the Zr atom has already come out onto the surface, 6.4 Å from its site, and has 6 F as neighbours. An O and an F have also traded sites 8 Å from that atom, which gives 0.2 eV of that gain. With 2 NH₃, 1 of the surface's own O has changed site. That state's energy includes this, on which the methods can differ much. With 2 NH₃, the Zr atom has moved 2.1 Å from its place in the rebuilt surface. The whole face can rebuild to a lower form. Its own record lists a doubt.", "r²SCAN+rVV10": 3.58, "HSE06-D3(BJ)": 3.44, "rev-vdW-DF2": 2.84, "RPBE": 0.57, "ωB97M-V": 3.64}, {"member": "fluorinated rutile SnO₂(110), with 9.3 F per nm²", "note": "[Sn with 2 NH₃] → [vacancy] + SnF₄(NH₃)₂. With 2 NH₃, 1 of the surface's own F has gone to a new site, and that state's energy includes this, on which the methods can differ much. In r²SCAN+rVV10 the last NH₃'s uptake costs energy. Only forms that hold it on this Sn atom were counted, so that state may be a forced one, whose energy includes the cost of opening the site, or a lower form was missed. By a learned potential, the surface with 2 NH₃ on its Sn atom is metastable by about 1.6 eV. Its own record lists a doubt.", "r²SCAN+rVV10": 3.99, "HSE06-D3(BJ)": 3.81, "rev-vdW-DF2": 2.91, "ωB97M-V": 4.08}, {"member": "fluorinated wurtzite ZnO(10-10), with 11.9 F per nm²", "note": "[Zn with 2 NH₃] → [vacancy] + ZnF₂(NH₃)₂. With 2 NH₃, 1 of the surface's own O has changed site. That state's energy includes this, on which the methods can differ much. With 2 NH₃, the Zn atom has moved 4.2 Å from its site, and is already partly removed. Around the vacancy, 1 of the surface's own O has changed site. That state's energy includes this, on which the methods can differ much. The whole face can rebuild to a lower form.", "r²SCAN+rVV10": 3.84, "HSE06-D3(BJ)": 3.44, "rev-vdW-DF2": 3.09, "RPBE": 1.4, "ωB97M-V": 3.73}, {"member": "fluorinated α-Al₂O₃(0001), with 10.2 F per nm²", "note": "[Al with 2 NH₃] → [vacancy] + AlF₃(NH₃)₂. It starts from a rebuilt surface, 0.97 eV below the prepared one in r²SCAN+rVV10, in which the Al atom has moved 5.5 Å and has 3 F and 3 O as neighbours. With 2 NH₃, 2 of the surface's own F have gone to new sites, and that state's energy includes this, on which the methods can differ much. By a learned potential, the surface with 2 NH₃ on its Al atom is metastable by about 0.7 eV. Its own record lists a doubt.", "r²SCAN+rVV10": 4.67, "HSE06-D3(BJ)": 4.63, "rev-vdW-DF2": 4.19, "RPBE": 2.79, "ωB97M-V": 4.54}, {"member": "fluorinated α-Al₂O₃(0001), with 15.3 F per nm²", "note": "[Al with 2 NH₃] → [vacancy] + AlF₃(NH₃)₂. With 2 NH₃, the Al atom has moved 1.6 Å from its site, and is already partly removed. Its own record lists a doubt.", "r²SCAN+rVV10": 2.5, "HSE06-D3(BJ)": 2.24, "rev-vdW-DF2": 1.95, "RPBE": 0.24, "ωB97M-V": 2.44}, {"member": "fluorinated β-Ga₂O₃(010), with 11.6 F per nm²", "note": "[Ga with 2 NH₃] → [vacancy] + GaF₃(NH₃)₂. With 2 NH₃, 1 of the surface's own F has gone to a new site, and that state's energy includes this, on which the methods can differ much. By a learned potential, the surface with 2 NH₃ on its Ga atom is metastable by about 1.2 eV. In r²SCAN+rVV10 the vacancy can heal by 1.2 eV. The whole face can rebuild to a lower form.", "r²SCAN+rVV10": 4.8, "HSE06-D3(BJ)": 4.27, "rev-vdW-DF2": 3.77, "RPBE": 1.41, "ωB97M-V": 4.65}, {"member": "α-AlF₃(01-12) at its fivefold site", "note": "[Al with 2 NH₃] → [vacancy] + AlF₃(NH₃)₂. In r²SCAN+rVV10 the last NH₃'s uptake costs energy. Only forms that hold it on this Al atom were counted, so that state may be a forced one, whose energy includes the cost of opening the site, or a lower form was missed. The bonds that tie the atom to the surface fall from 5 to 4. By a learned potential, the surface with 2 NH₃ on its Al atom is metastable by about 2.5 eV. In r²SCAN+rVV10 the vacancy can heal by 0.7 eV.", "r²SCAN+rVV10": 5.03, "HSE06-D3(BJ)": 4.49, "rev-vdW-DF2": 4.12, "RPBE": 1.84, "ωB97M-V": 4.81}, {"member": "α-AlF₃(01-12) at its sixfold site", "note": "[Al with 2 NH₃] → [vacancy] + AlF₃(NH₃)₂. With 2 NH₃, the Al atom has moved 2.7 Å from its site, and is already partly removed. By a learned potential, the surface with 2 NH₃ on its Al atom is metastable by about 2.8 eV. In r²SCAN+rVV10 the vacancy can heal by 0.8 eV.", "r²SCAN+rVV10": 5.13, "HSE06-D3(BJ)": 4.73, "rev-vdW-DF2": 4.38, "RPBE": 2.81, "ωB97M-V": 4.94}, {"member": "α-AlF₃(01-12) with one added AlF₃ unit", "note": "[Al with 2 NH₃] → [vacancy] + AlF₃(NH₃)₂. With 2 NH₃, the Al atom has moved 2.5 Å from its site. By a learned potential, the surface with 2 NH₃ on its Al atom is metastable by about 0.8 eV.", "r²SCAN+rVV10": 3.67, "HSE06-D3(BJ)": 3.32, "rev-vdW-DF2": 3.15, "RPBE": 1.7, "ωB97M-V": 3.51}, {"member": "α-AlF₃(11-20)", "note": "[Al with 2 NH₃] → [vacancy] + AlF₃(NH₃)₂. By a learned potential, the surface with 2 NH₃ on its Al atom is metastable by about 0.6 eV. In r²SCAN+rVV10 the vacancy can heal by 0.9 eV.", "r²SCAN+rVV10": 5.12, "HSE06-D3(BJ)": 4.72, "rev-vdW-DF2": 4.31, "RPBE": 2.42, "ωB97M-V": 4.87}, {"member": "β-PbF₂(111)", "note": "[Pb with 2 NH₃] → [vacancy] + PbF₂(NH₃)₂. The whole face can rebuild to a lower form. Its own record lists a doubt.", "r²SCAN+rVV10": 2.1, "HSE06-D3(BJ)": 2.59, "rev-vdW-DF2": 2.66, "RPBE": 2.19, "ωB97M-V": 2.17}, {"member": "β-ZrF₄(-111)", "note": "[Zr with 2 NH₃] → [vacancy] + ZrF₄(NH₃)₂.", "r²SCAN+rVV10": 3.1, "HSE06-D3(BJ)": 2.71, "rev-vdW-DF2": 2.29, "RPBE": 0.24, "ωB97M-V": 3.03}, {"member": "β-ZrF₄(100)", "note": "[Zr with 2 NH₃] → [vacancy] + ZrF₄(NH₃)₂.", "r²SCAN+rVV10": 4.32, "HSE06-D3(BJ)": 3.87, "rev-vdW-DF2": 3.3, "RPBE": 0.6, "ωB97M-V": 4.31}, {"member": "β-ZrF₄(100) with one added ZrF₄ unit", "note": "[Zr with 2 NH₃] → [vacancy] + ZrF₄(NH₃)₂. It starts from a rebuilt surface, 0.06 eV below the prepared one in r²SCAN+rVV10, in which the Zr atom has 6 F as neighbours. HSE06-D3(BJ), rev-vdW-DF2 and above all RPBE put the prepared surface below the rebuilt one, which shifts their values wherever only one side is rebuilt. With 2 NH₃, 1 of the surface's own F has gone to a new site, and that state's energy includes this, on which the methods can differ much.", "r²SCAN+rVV10": 3.27, "HSE06-D3(BJ)": 2.8, "rev-vdW-DF2": 2.41, "RPBE": 0.12, "ωB97M-V": 3.23}]}, {"quantity": "the energy of the whole removal from this site, in eV", "methods_and_checks": ["A model of a step in thermal atomic layer etching. Materials and reagents are varied systematically, so this pair needn't be a known or workable etch. Each value is the energy of its equation's right side less the left, so a large positive one is a very unfavourable step. What isn't in square brackets is a gas. Each gas is the one written molecule, though some would condense or form dimers, as those of Al and Ga do strongly. Plane-wave PAW DFT, with no zero-point terms. Learned potentials proposed the structures, r²SCAN+rVV10 converged them, and any other method is a single point on those. RPBE has no dispersion term, so can put a state that dispersion binds, as it does a large adsorbed molecule, far too high. This sort of step hasn't been checked against measurements on surfaces. With two or more ligands on the atom, one search alone can miss a far lower form. "], "members": [{"member": "BaF₂(111)", "note": "[surface] + 2 NH₃ → [vacancy] + BaF₂(NH₃)₂.", "r²SCAN+rVV10": 4.63, "HSE06-D3(BJ)": 4.55, "rev-vdW-DF2": 4.24, "RPBE": 3.35, "ωB97M-V": 4.83}, {"member": "CaF₂(111)", "note": "[surface] + 2 NH₃ → [vacancy] + CaF₂(NH₃)₂.", "r²SCAN+rVV10": 4.69, "HSE06-D3(BJ)": 4.62, "rev-vdW-DF2": 4.18, "RPBE": 3.3, "ωB97M-V": 4.81}, {"member": "CdF₂(111)", "note": "[surface] + 2 NH₃ → [vacancy] + CdF₂(NH₃)₂.", "r²SCAN+rVV10": 3.16, "HSE06-D3(BJ)": 2.71, "rev-vdW-DF2": 2.41, "RPBE": 1.42, "ωB97M-V": 3.16}, {"member": "GaF₃(01-12) at its fivefold site", "note": "[surface] + 2 NH₃ → [vacancy] + GaF₃(NH₃)₂. In r²SCAN+rVV10 the vacancy can heal by 1.1 eV.", "HSE06-D3(BJ)": 1.66, "rev-vdW-DF2": 1.31, "RPBE": 0.36, "ωB97M-V": 1.94}, {"member": "GaF₃(01-12) with one added GaF₃ unit", "note": "[surface] + 2 NH₃ → [vacancy] + GaF₃(NH₃)₂.", "HSE06-D3(BJ)": -0.09, "rev-vdW-DF2": -0.26, "RPBE": -0.98}, {"member": "HfF₄(100)", "note": "[surface] + 2 NH₃ → [vacancy] + HfF₄(NH₃)₂.", "r²SCAN+rVV10": 1.6, "HSE06-D3(BJ)": 1.33, "rev-vdW-DF2": 0.91, "RPBE": -0.44, "ωB97M-V": 1.66}, {"member": "HfF₄(100) with one added HfF₄ unit", "note": "[surface] + 2 NH₃ → [vacancy] + HfF₄(NH₃)₂. It starts from a rebuilt surface, 0.09 eV below the prepared one in r²SCAN+rVV10, in which the Hf atom has 6 F as neighbours. HSE06-D3(BJ), rev-vdW-DF2 and above all RPBE put the prepared surface below the rebuilt one, which shifts their values wherever only one side is rebuilt.", "r²SCAN+rVV10": 0.17, "ωB97M-V": 0.24}, {"member": "LaF₃(0001)", "note": "[surface] + 2 NH₃ → [vacancy] + LaF₃(NH₃)₂.", "r²SCAN+rVV10": 4.53, "HSE06-D3(BJ)": 4.11, "rev-vdW-DF2": 3.66, "RPBE": 1.72, "ωB97M-V": 4.68}, {"member": "LiF(100)", "note": "[surface] + 2 NH₃ → [vacancy] + LiF(NH₃)₂.", "r²SCAN+rVV10": 2.52, "HSE06-D3(BJ)": 2.57, "rev-vdW-DF2": 2.24, "RPBE": 1.88, "ωB97M-V": 2.46}, {"member": "MgF₂(110)", "note": "[surface] + 2 NH₃ → [vacancy] + MgF₂(NH₃)₂. In r²SCAN+rVV10 the vacancy can heal by 1.0 eV.", "r²SCAN+rVV10": 3.9, "HSE06-D3(BJ)": 3.72, "rev-vdW-DF2": 3.33, "RPBE": 2.57, "ωB97M-V": 3.75}, {"member": "NiF₂(110)", "note": "[surface] + 2 NH₃ → [vacancy] + NiF₂(NH₃)₂. In r²SCAN+rVV10 another spin of NiF₂(NH₃)₂ lies within 0.3 eV, which the other methods didn't calculate and may prefer. The Ni ion's spin changes, on which methods differ much. In r²SCAN+rVV10 the vacancy can heal by 0.9 eV. HSE06-D3(BJ) and rev-vdW-DF2 are less sure here. Its own record lists a doubt.", "r²SCAN+rVV10": 3.0, "HSE06-D3(BJ)": 2.84, "rev-vdW-DF2": 1.4, "RPBE": 0.78, "ωB97M-V": 3.2}, {"member": "ScF₃(100) at its fivefold site", "note": "[surface] + 2 NH₃ → [vacancy] + ScF₃(NH₃)₂. In r²SCAN+rVV10 the vacancy can heal by 0.5 eV. Its own record lists a doubt.", "r²SCAN+rVV10": 2.45, "HSE06-D3(BJ)": 3.02, "rev-vdW-DF2": 2.4, "RPBE": 2.61, "ωB97M-V": 2.54}, {"member": "ScF₃(100) at its sixfold site", "note": "[surface] + 2 NH₃ → [vacancy] + ScF₃(NH₃)₂. Its own record lists a doubt.", "r²SCAN+rVV10": 1.98, "HSE06-D3(BJ)": 2.57, "rev-vdW-DF2": 1.96, "RPBE": 2.24, "ωB97M-V": 2.04}, {"member": "SnF₄(001)", "note": "[surface] + 2 NH₃ → [vacancy] + SnF₄(NH₃)₂.", "r²SCAN+rVV10": 1.99, "HSE06-D3(BJ)": 1.69, "rev-vdW-DF2": 1.04, "RPBE": -0.18, "ωB97M-V": 1.89}, {"member": "SrF₂(111)", "note": "[surface] + 2 NH₃ → [vacancy] + SrF₂(NH₃)₂.", "r²SCAN+rVV10": 5.11, "HSE06-D3(BJ)": 5.01, "rev-vdW-DF2": 4.65, "RPBE": 3.79, "ωB97M-V": 5.2}, {"member": "YF₃(010)", "note": "[surface] + 2 NH₃ → [vacancy] + YF₃(NH₃)₂.", "r²SCAN+rVV10": 4.14, "HSE06-D3(BJ)": 3.61, "rev-vdW-DF2": 3.32, "RPBE": 1.61, "ωB97M-V": 4.26}, {"member": "ZnF₂(110)", "note": "[surface] + 2 NH₃ → [vacancy] + ZnF₂(NH₃)₂. In r²SCAN+rVV10 the vacancy can heal by 0.7 eV.", "r²SCAN+rVV10": 2.19, "HSE06-D3(BJ)": 1.86, "rev-vdW-DF2": 1.54, "ωB97M-V": 2.11}, {"member": "amorphous AlF₃", "note": "[surface] + 2 NH₃ → [vacancy] + AlF₃(NH₃)₂. Its own record lists a doubt.", "r²SCAN+rVV10": 1.55, "HSE06-D3(BJ)": 1.21, "rev-vdW-DF2": 1.14, "RPBE": 0.32, "ωB97M-V": 1.48}, {"member": "amorphous AlOF", "note": "[surface] + 2 NH₃ → [vacancy] + AlF₃(NH₃)₂. It starts from a rebuilt surface, 0.21 eV below the prepared one in r²SCAN+rVV10, in which the Al atom has 4 F and 2 O as neighbours. An O and an F have also traded sites about 5 Å from that atom, which gives 0.05 eV of that gain. Around the vacancy, 1 of the surface's own O has changed site. That state's energy includes this, on which the methods can differ much. In r²SCAN+rVV10 the vacancy can heal by 0.8 eV. Its own record lists a doubt.", "r²SCAN+rVV10": 2.72, "HSE06-D3(BJ)": 2.52, "rev-vdW-DF2": 2.04, "RPBE": 0.68, "ωB97M-V": 2.7}, {"member": "amorphous Al₂O₃ with 7.2 F per nm²", "note": "[surface] + 2 NH₃ → [vacancy] + AlF₃(NH₃)₂. The whole face can rebuild to a lower form. Its own record lists a doubt.", "r²SCAN+rVV10": 0.48, "HSE06-D3(BJ)": 0.5, "rev-vdW-DF2": 0.21, "RPBE": -0.36, "ωB97M-V": 0.44}, {"member": "amorphous GaF₃", "note": "[surface] + 2 NH₃ → [vacancy] + GaF₃(NH₃)₂. In r²SCAN+rVV10 the vacancy can heal by 0.1 eV. Its own record lists a doubt.", "r²SCAN+rVV10": 0.36, "HSE06-D3(BJ)": 0.21, "rev-vdW-DF2": 0.03, "RPBE": -0.24, "ωB97M-V": 0.37}, {"member": "amorphous HfF₄", "note": "[surface] + 2 NH₃ → [vacancy] + HfF₄(NH₃)₂. Its own record lists a doubt.", "r²SCAN+rVV10": 0.95, "HSE06-D3(BJ)": 0.82, "rev-vdW-DF2": 0.45, "ωB97M-V": 1.03}, {"member": "amorphous HfOF₂", "note": "[surface] + 2 NH₃ → [vacancy] + HfF₄(NH₃)₂. It starts from a rebuilt surface, 0.24 eV below the prepared one in r²SCAN+rVV10, in which the Hf atom has moved 2.1 Å and has 6 F and 1 O as neighbours. Its own record lists a doubt.", "r²SCAN+rVV10": 1.15, "HSE06-D3(BJ)": 0.75, "ωB97M-V": 1.26}, {"member": "amorphous HfO₂ with 6.7 F per nm²", "note": "[surface] + 2 NH₃ → [vacancy] + HfF₄(NH₃)₂. It starts from a rebuilt surface, 0.21 eV below the prepared one in r²SCAN+rVV10, in which the Hf atom has 5 F and 1 O as neighbours. An O and an F beside that atom have traded sites. Around the vacancy, 1 of the surface's own O has changed site. That state's energy includes this, on which the methods can differ much. The whole face can rebuild to a lower form. Its own record lists a doubt.", "r²SCAN+rVV10": 2.49, "HSE06-D3(BJ)": 2.37, "rev-vdW-DF2": 1.85, "RPBE": 0.73, "ωB97M-V": 2.64}, {"member": "amorphous ZrF₄", "note": "[surface] + 2 NH₃ → [vacancy] + ZrF₄(NH₃)₂. Its own record lists a doubt.", "r²SCAN+rVV10": 1.06, "ωB97M-V": 1.07}, {"member": "fluorinated anatase TiO₂(101), with 10.3 F per nm²", "note": "[surface] + 2 NH₃ → [vacancy] + TiF₄(NH₃)₂. Around the vacancy, 1 of the surface's own O has changed site. That state's energy includes this, on which the methods can differ much.", "r²SCAN+rVV10": 1.92, "HSE06-D3(BJ)": 2.11, "rev-vdW-DF2": 1.47, "RPBE": 0.37, "ωB97M-V": 1.98}, {"member": "fluorinated bixbyite In₂O₃(111), with 3.4 F per nm²", "note": "[surface] + 2 NH₃ → [vacancy] + InF₃(NH₃)₂.", "r²SCAN+rVV10": 3.89, "HSE06-D3(BJ)": 3.57, "rev-vdW-DF2": 3.09, "RPBE": 1.9, "ωB97M-V": 4.02}, {"member": "fluorinated monoclinic HfO₂(-111), with 18.3 F per nm²", "note": "[surface] + 2 NH₃ → [vacancy] + HfF₄(NH₃)₂. It starts from a rebuilt surface, 1.19 eV below the prepared one in r²SCAN+rVV10, in which the Hf atom has already come out onto the surface, 6.3 Å from its site, and has 6 F as neighbours. An O and an F have also traded sites 8 Å from that atom, which gives 0.2 eV of that gain. The whole face can rebuild to a lower form. Its own record lists a doubt.", "r²SCAN+rVV10": 0.73, "HSE06-D3(BJ)": 0.69, "rev-vdW-DF2": 0.41, "RPBE": -0.22}, {"member": "fluorinated monoclinic ZrO₂(-111), with 18.0 F per nm²", "note": "[surface] + 2 NH₃ → [vacancy] + ZrF₄(NH₃)₂. It starts from a rebuilt surface, 0.85 eV below the prepared one in r²SCAN+rVV10, in which the Zr atom has already come out onto the surface, 6.4 Å from its site, and has 6 F as neighbours. An O and an F have also traded sites 8 Å from that atom, which gives 0.2 eV of that gain. The whole face can rebuild to a lower form. Its own record lists a doubt.", "r²SCAN+rVV10": 0.74, "HSE06-D3(BJ)": 0.68, "rev-vdW-DF2": 0.42, "ωB97M-V": 0.8}, {"member": "fluorinated rutile SnO₂(110), with 9.3 F per nm²", "note": "[surface] + 2 NH₃ → [vacancy] + SnF₄(NH₃)₂. Its own record lists a doubt.", "r²SCAN+rVV10": 3.38, "HSE06-D3(BJ)": 3.39, "rev-vdW-DF2": 2.46, "ωB97M-V": 3.58}, {"member": "fluorinated wurtzite ZnO(10-10), with 11.9 F per nm²", "note": "[surface] + 2 NH₃ → [vacancy] + ZnF₂(NH₃)₂. Around the vacancy, 1 of the surface's own O has changed site. That state's energy includes this, on which the methods can differ much. The whole face can rebuild to a lower form.", "r²SCAN+rVV10": 0.92, "HSE06-D3(BJ)": 0.87, "RPBE": 0.24}, {"member": "fluorinated α-Al₂O₃(0001), with 10.2 F per nm²", "note": "[surface] + 2 NH₃ → [vacancy] + AlF₃(NH₃)₂. It starts from a rebuilt surface, 0.97 eV below the prepared one in r²SCAN+rVV10, in which the Al atom has moved 5.5 Å and has 3 F and 3 O as neighbours. Its own record lists a doubt.", "r²SCAN+rVV10": 1.61, "HSE06-D3(BJ)": 1.57, "rev-vdW-DF2": 1.34, "RPBE": 0.75, "ωB97M-V": 1.59}, {"member": "fluorinated α-Al₂O₃(0001), with 15.3 F per nm²", "note": "[surface] + 2 NH₃ → [vacancy] + AlF₃(NH₃)₂. Its own record lists a doubt.", "HSE06-D3(BJ)": 1.89, "rev-vdW-DF2": 1.46, "RPBE": 0.34, "ωB97M-V": 1.96}, {"member": "fluorinated β-Ga₂O₃(010), with 11.6 F per nm²", "note": "[surface] + 2 NH₃ → [vacancy] + GaF₃(NH₃)₂. In r²SCAN+rVV10 the vacancy can heal by 1.2 eV. The whole face can rebuild to a lower form.", "r²SCAN+rVV10": 2.22, "HSE06-D3(BJ)": 1.78, "rev-vdW-DF2": 1.56, "ωB97M-V": 2.29}, {"member": "α-AlF₃(01-12) at its fivefold site", "note": "[surface] + 2 NH₃ → [vacancy] + AlF₃(NH₃)₂. In r²SCAN+rVV10 the vacancy can heal by 0.7 eV.", "r²SCAN+rVV10": 2.85, "HSE06-D3(BJ)": 2.51, "rev-vdW-DF2": 2.21, "RPBE": 1.12, "ωB97M-V": 2.75}, {"member": "α-AlF₃(01-12) at its sixfold site", "note": "[surface] + 2 NH₃ → [vacancy] + AlF₃(NH₃)₂. In r²SCAN+rVV10 the vacancy can heal by 0.8 eV.", "r²SCAN+rVV10": 2.92, "HSE06-D3(BJ)": 2.58, "rev-vdW-DF2": 2.26, "RPBE": 1.21, "ωB97M-V": 2.81}, {"member": "α-AlF₃(01-12) with one added AlF₃ unit", "note": "[surface] + 2 NH₃ → [vacancy] + AlF₃(NH₃)₂.", "r²SCAN+rVV10": 0.67, "HSE06-D3(BJ)": 0.48, "rev-vdW-DF2": 0.3, "RPBE": -0.3, "ωB97M-V": 0.6}, {"member": "α-AlF₃(11-20)", "note": "[surface] + 2 NH₃ → [vacancy] + AlF₃(NH₃)₂. In r²SCAN+rVV10 the vacancy can heal by 0.9 eV.", "r²SCAN+rVV10": 1.44, "HSE06-D3(BJ)": 1.19, "rev-vdW-DF2": 0.97, "RPBE": 0.12, "ωB97M-V": 1.34}, {"member": "β-PbF₂(111)", "note": "[surface] + 2 NH₃ → [vacancy] + PbF₂(NH₃)₂. The whole face can rebuild to a lower form. Its own record lists a doubt.", "r²SCAN+rVV10": 1.18, "HSE06-D3(BJ)": 1.68, "rev-vdW-DF2": 1.85, "RPBE": 1.92, "ωB97M-V": 1.33}, {"member": "β-ZrF₄(-111)", "note": "[surface] + 2 NH₃ → [vacancy] + ZrF₄(NH₃)₂.", "r²SCAN+rVV10": 0.83, "HSE06-D3(BJ)": 0.63, "rev-vdW-DF2": 0.35, "RPBE": -0.62}, {"member": "β-ZrF₄(100)", "note": "[surface] + 2 NH₃ → [vacancy] + ZrF₄(NH₃)₂.", "r²SCAN+rVV10": 1.53, "HSE06-D3(BJ)": 1.31, "rev-vdW-DF2": 0.89, "RPBE": -0.49, "ωB97M-V": 1.59}, {"member": "β-ZrF₄(100) with one added ZrF₄ unit", "note": "[surface] + 2 NH₃ → [vacancy] + ZrF₄(NH₃)₂. It starts from a rebuilt surface, 0.06 eV below the prepared one in r²SCAN+rVV10, in which the Zr atom has 6 F as neighbours. HSE06-D3(BJ), rev-vdW-DF2 and above all RPBE put the prepared surface below the rebuilt one, which shifts their values wherever only one side is rebuilt.", "r²SCAN+rVV10": 0.18, "ωB97M-V": 0.21}]}, {"quantity": "the energy of the whole removal from the bulk crystal, in eV", "methods_and_checks": ["A model of a step in thermal atomic layer etching. Materials and reagents are varied systematically, so this pair needn't be a known or workable etch. Each value is the energy of its equation's right side less the left, so a large positive one is a very unfavourable step. What isn't in square brackets is a gas. Each gas is the one written molecule, though some would condense or form dimers, as those of Al and Ga do strongly. Plane-wave PAW DFT, with no zero-point terms. Learned potentials proposed the structures, r²SCAN+rVV10 converged them, and any other method is a single point on those. RPBE has no dispersion term, so can put a state that dispersion binds, as it does a large adsorbed molecule, far too high. This sort of step hasn't been checked against measurements on surfaces. With two or more ligands on the atom, one search alone can miss a far lower form. "], "members": [{"member": "BaF₂(111)", "note": "[Ba's share of the crystal] + 2 NH₃ → BaF₂(NH₃)₂. It doesn't depend on the face.", "r²SCAN+rVV10": 2.68, "HSE06-D3(BJ)": 2.7, "rev-vdW-DF2": 2.42, "RPBE": 1.83, "ωB97M-V": 2.78}, {"member": "CaF₂(111)", "note": "[Ca's share of the crystal] + 2 NH₃ → CaF₂(NH₃)₂. It doesn't depend on the face.", "r²SCAN+rVV10": 2.75, "HSE06-D3(BJ)": 2.74, "rev-vdW-DF2": 2.39, "RPBE": 1.75, "ωB97M-V": 2.75}, {"member": "CdF₂(111)", "note": "[Cd's share of the crystal] + 2 NH₃ → CdF₂(NH₃)₂. It doesn't depend on the face.", "r²SCAN+rVV10": 1.69, "HSE06-D3(BJ)": 1.45, "rev-vdW-DF2": 1.16}, {"member": "GaF₃(01-12) at its fivefold site", "note": "[Ga's share of the crystal] + 2 NH₃ → GaF₃(NH₃)₂. It doesn't depend on the face.", "r²SCAN+rVV10": 0.18, "HSE06-D3(BJ)": -0.04, "rev-vdW-DF2": -0.2, "RPBE": -0.79, "ωB97M-V": 0.14}, {"member": "GaF₃(01-12) with one added GaF₃ unit", "note": "[Ga's share of the crystal] + 2 NH₃ → GaF₃(NH₃)₂. It doesn't depend on the face.", "r²SCAN+rVV10": 0.18, "HSE06-D3(BJ)": -0.04, "rev-vdW-DF2": -0.2, "RPBE": -0.79, "ωB97M-V": 0.14}, {"member": "HfF₄(100)", "note": "[Hf's share of the crystal] + 2 NH₃ → HfF₄(NH₃)₂. It doesn't depend on the face.", "r²SCAN+rVV10": 0.68, "HSE06-D3(BJ)": 0.48, "rev-vdW-DF2": 0.2, "RPBE": -0.76, "ωB97M-V": 0.75}, {"member": "HfF₄(100) with one added HfF₄ unit", "note": "[Hf's share of the crystal] + 2 NH₃ → HfF₄(NH₃)₂. It doesn't depend on the face.", "r²SCAN+rVV10": 0.68, "HSE06-D3(BJ)": 0.48, "rev-vdW-DF2": 0.2, "RPBE": -0.76, "ωB97M-V": 0.75}, {"member": "LaF₃(0001)", "note": "[La's share of the crystal] + 2 NH₃ → LaF₃(NH₃)₂. It doesn't depend on the face.", "r²SCAN+rVV10": 2.8, "HSE06-D3(BJ)": 2.64, "rev-vdW-DF2": 2.27, "RPBE": 1.06, "ωB97M-V": 2.92}, {"member": "LiF(100)", "note": "[Li's share of the crystal] + 2 NH₃ → LiF(NH₃)₂. It doesn't depend on the face.", "r²SCAN+rVV10": 1.36, "HSE06-D3(BJ)": 1.47, "rev-vdW-DF2": 1.18, "RPBE": 0.96, "ωB97M-V": 1.33}, {"member": "MgF₂(110)", "note": "[Mg's share of the crystal] + 2 NH₃ → MgF₂(NH₃)₂. It doesn't depend on the face.", "r²SCAN+rVV10": 2.06, "HSE06-D3(BJ)": 2.0, "rev-vdW-DF2": 1.73, "RPBE": 1.24, "ωB97M-V": 1.97}, {"member": "NiF₂(110)", "note": "[Ni's share of the crystal] + 2 NH₃ → NiF₂(NH₃)₂. In r²SCAN+rVV10 another spin of NiF₂(NH₃)₂ lies within 0.3 eV, which the other methods didn't calculate and may prefer. The Ni ion's spin changes, on which methods differ much. It doesn't depend on the face. Its own record lists a doubt.", "r²SCAN+rVV10": 1.04, "HSE06-D3(BJ)": 1.03, "rev-vdW-DF2": -0.12, "RPBE": -0.31, "ωB97M-V": 1.2}, {"member": "ScF₃(100) at its fivefold site", "note": "[Sc's share of the crystal] + 2 NH₃ → ScF₃(NH₃)₂. It doesn't depend on the face. Its own record lists a doubt.", "r²SCAN+rVV10": 1.17, "HSE06-D3(BJ)": 1.19, "rev-vdW-DF2": 0.88, "RPBE": 0.52, "ωB97M-V": 1.23}, {"member": "ScF₃(100) at its sixfold site", "note": "[Sc's share of the crystal] + 2 NH₃ → ScF₃(NH₃)₂. It doesn't depend on the face. Its own record lists a doubt.", "r²SCAN+rVV10": 1.17, "HSE06-D3(BJ)": 1.19, "rev-vdW-DF2": 0.88, "RPBE": 0.52, "ωB97M-V": 1.23}, {"member": "SnF₄(001)", "note": "[Sn's share of the crystal] + 2 NH₃ → SnF₄(NH₃)₂. It doesn't depend on the face.", "r²SCAN+rVV10": -0.44, "HSE06-D3(BJ)": -0.61, "rev-vdW-DF2": -0.77, "RPBE": -1.36, "ωB97M-V": -0.45}, {"member": "SrF₂(111)", "note": "[Sr's share of the crystal] + 2 NH₃ → SrF₂(NH₃)₂. It doesn't depend on the face.", "r²SCAN+rVV10": 2.95, "HSE06-D3(BJ)": 2.94, "rev-vdW-DF2": 2.63, "ωB97M-V": 2.96}, {"member": "YF₃(010)", "note": "[Y's share of the crystal] + 2 NH₃ → YF₃(NH₃)₂. It doesn't depend on the face.", "r²SCAN+rVV10": 2.39, "HSE06-D3(BJ)": 2.14, "rev-vdW-DF2": 1.84, "RPBE": 0.72, "ωB97M-V": 2.43}, {"member": "ZnF₂(110)", "note": "[Zn's share of the crystal] + 2 NH₃ → ZnF₂(NH₃)₂. It doesn't depend on the face.", "r²SCAN+rVV10": 1.01, "HSE06-D3(BJ)": 0.85, "rev-vdW-DF2": 0.62, "RPBE": 0.1, "ωB97M-V": 0.99}, {"member": "α-AlF₃(01-12) at its fivefold site", "note": "[Al's share of the crystal] + 2 NH₃ → AlF₃(NH₃)₂. It doesn't depend on the face.", "r²SCAN+rVV10": 0.59, "HSE06-D3(BJ)": 0.42, "rev-vdW-DF2": 0.28, "RPBE": -0.3, "ωB97M-V": 0.54}, {"member": "α-AlF₃(01-12) at its sixfold site", "note": "[Al's share of the crystal] + 2 NH₃ → AlF₃(NH₃)₂. It doesn't depend on the face.", "r²SCAN+rVV10": 0.59, "HSE06-D3(BJ)": 0.42, "rev-vdW-DF2": 0.28, "RPBE": -0.3, "ωB97M-V": 0.54}, {"member": "α-AlF₃(01-12) with one added AlF₃ unit", "note": "[Al's share of the crystal] + 2 NH₃ → AlF₃(NH₃)₂. It doesn't depend on the face.", "r²SCAN+rVV10": 0.59, "HSE06-D3(BJ)": 0.42, "rev-vdW-DF2": 0.28, "RPBE": -0.3, "ωB97M-V": 0.54}, {"member": "α-AlF₃(11-20)", "note": "[Al's share of the crystal] + 2 NH₃ → AlF₃(NH₃)₂. It doesn't depend on the face.", "r²SCAN+rVV10": 0.59, "HSE06-D3(BJ)": 0.42, "rev-vdW-DF2": 0.28, "RPBE": -0.3, "ωB97M-V": 0.54}, {"member": "β-PbF₂(111)", "note": "[Pb's share of the crystal] + 2 NH₃ → PbF₂(NH₃)₂. It doesn't depend on the face. Its own record lists a doubt.", "r²SCAN+rVV10": 0.91, "rev-vdW-DF2": 0.83, "RPBE": 0.39, "ωB97M-V": 0.96}, {"member": "β-ZrF₄(-111)", "note": "[Zr's share of the crystal] + 2 NH₃ → ZrF₄(NH₃)₂. It doesn't depend on the face.", "r²SCAN+rVV10": 0.67, "HSE06-D3(BJ)": 0.5, "rev-vdW-DF2": 0.21, "RPBE": -0.77, "ωB97M-V": 0.72}, {"member": "β-ZrF₄(100)", "note": "[Zr's share of the crystal] + 2 NH₃ → ZrF₄(NH₃)₂. It doesn't depend on the face.", "r²SCAN+rVV10": 0.67, "HSE06-D3(BJ)": 0.5, "rev-vdW-DF2": 0.21, "RPBE": -0.77, "ωB97M-V": 0.72}, {"member": "β-ZrF₄(100) with one added ZrF₄ unit", "note": "[Zr's share of the crystal] + 2 NH₃ → ZrF₄(NH₃)₂. It doesn't depend on the face.", "r²SCAN+rVV10": 0.67, "HSE06-D3(BJ)": 0.5, "rev-vdW-DF2": 0.21, "RPBE": -0.77, "ωB97M-V": 0.72}]}]}